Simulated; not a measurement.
{"title": "Ordered monolayers of R–PO(OH)₂ (R = 1H,1H,2H,2H-perfluorodecyl) on bare monoclinic HfO₂(001)", "method": "Plane-wave PAW DFT in VASP 6.6.1, at 0 K with no vibrations. rev-vdW-DF2 relaxed the structures, and r²SCAN+rVV10, optB88-vdW and BEEF-vdW are single points on those. The three vdW-DFs use VASP's recommended PAW datasets at 500 eV, and r²SCAN+rVV10 harder ones at 600 eV. The single points have real-space projectors, a dipole correction and on a metal a finer mesh of k-points than the relaxations. Smearing is Gaussian, of 0.15 eV on a metal and otherwise 0.03, and energies are extrapolated to none. At each density, rigid molecules with extended chains were packed from random starts, the learned potential PET-MAD-S with D3 relaxed and varied the best of those, and DFT relaxed the lowest few. The free molecule is the lowest of up to four conformers, with its chain extended. A second search on the potential began from the lowest arrangements of the heads and their protons that it had found with ethyl tails.", "known_errors": "This kind of calculation missed our marks against measured monolayers, each of which was compared at its measured density, or else at the one with the lowest energy per molecule. For 33 layers the change of work function was off by 0.5 to 0.6 eV (69 to 87%, by the functional), mostly too negative, which is about as poor as guessing one value. Only 8 of those were measured from a clean face, and there rev-vdW-DF2 was off by 0.4 eV (56%). The tilts of 22 were off by 23° (109%), mostly too large. The thicknesses of 13 were off by 18%, and the densities of 18 by 19%, both mostly too small. The energies are unchecked. A second, harder search of 55 random layers found a packing over 0.1 eV lower for 3 of them, by up to 0.3 eV (16%). It moved their changes of work function, which depend strongly on the packing, by about 0.14 eV (12%) on average, and by up to 1.6 eV. Finer k-points moved 16 layers' energies by at most 0.02 eV (0.3% on average). The layer is a perfect crystal with at most three molecules in its cell, on a flat face. So small a cell can space the heads unevenly, which overstates a layer's crowding. A real layer has disordered chains, domains and pinholes, and may rebuild the face, as thiolates do on Cu, Ag and Au by binding adatoms. The search started from the stated form of the head, with acidic protons free to move, so another form may be lower. No barrier to forming the layer, or to its falling apart, was calculated. The energies leave out the entropy that a gas loses on binding, and any solvent, so they don't by themselves say which density forms. ", "face": {"name": "bare monoclinic HfO₂(001)", "made": "The slab was cut from the bulk crystal, with 4 trilayers, of which the lowest is held. Its back is bare and relaxed. It keeps the lattice constants of r²SCAN+rVV10, and was relaxed again in each layer's own cell.", "reference": "In some cells the clean face takes another form, which in rev-vdW-DF2 lowers its energy by 0.26 eV per nm², and changes its work function by +0.32 eV. The energies and changes of work function all count from that form, whose gain per area and vacuum level are from runs in one such cell."}, "molecule": {"formula": "C₁₀H₆F₁₇O₃P", "smiles": "OP(=O)(O)CCC(F)(F)C(F)(F)C(F)(F)C(F)(F)C(F)(F)C(F)(F)C(F)(F)C(F)(F)F", "R": "1H,1H,2H,2H-perfluorodecyl"}, "equation": "R–PO(OH)₂ → RPO₃H* + H*", "notation": "* marks what is on the face, and a negative energy is downhill from the clean face and the gas. The H* is on one of the face's anions. A tilt is from the face's normal, and the thickness runs from the clean face's highest atom to each molecule's highest, both other than H, and is averaged over the cell's molecules. The change of work function is that of the vacuum level over the face, against that under the slab. It leaves out band bending.", "layers": [{"molecules_per_nm²": 3.79, "area_per_molecule_Å²": 26.4, "molecules_in_the_cell": 1, "k_points": "3×3", "energy_of_the_equation_per_molecule_eV": {"rev-vdW-DF2": -4.07, "r²SCAN+rVV10": -4.61, "optB88-vdW": -4.76, "BEEF-vdW": -3.52}, "energy_per_area_in_rev-vdW-DF2_eV_per_nm²": -15.4, "change_of_work_function_eV": {"rev-vdW-DF2": -0.2, "r²SCAN+rVV10": -0.2, "optB88-vdW": -0.19, "BEEF-vdW": -0.14}, "tilt_of_each_tail_degrees": [22], "thickness_Å": 14.7, "gauche_bonds_within_the_cell's_tails": 0, "each_molecule's_bonds_to_the_face_Å": ["O–Hf 2.19, O–Hf 2.24, O–Hf 2.46"], "packings_relaxed_with_the_potential": 240, "DFT's_other_packings_above_it_eV_per_molecule": [0.0, 0.1, 0.29], "notes_on_the_results": {"doubts": ["One of the face's O has moved by 0.8 Å under the layer, and the values include that change of the face."]}}, {"molecules_per_nm²": 2.53, "area_per_molecule_Å²": 39.6, "molecules_in_the_cell": 2, "k_points": "2×3", "energy_of_the_equation_per_molecule_eV": {"rev-vdW-DF2": -4.38, "r²SCAN+rVV10": -5.0, "optB88-vdW": -4.97, "BEEF-vdW": -3.71}, "energy_per_area_in_rev-vdW-DF2_eV_per_nm²": -11.1, "change_of_work_function_eV": {"rev-vdW-DF2": -0.96, "r²SCAN+rVV10": -0.96, "optB88-vdW": -0.96, "BEEF-vdW": -0.88}, "tilt_of_each_tail_degrees": [52, 49], "thickness_Å": 11.1, "gauche_bonds_within_the_cell's_tails": 0, "each_molecule's_bonds_to_the_face_Å": ["O–Hf 2.13, O–Hf 2.17, O–Hf 2.31, O–Hf 2.34", "O–Hf 2.22, O–Hf 2.24, O–Hf 2.27, O–Hf 2.32"], "packings_relaxed_with_the_potential": 459, "DFT's_other_packings_above_it_eV_per_molecule": [0.12, 0.19], "notes_on_the_results": {"doubts": ["Protons moved as it relaxed. In each cell the molecules have given 4 to the face, where by the equation they give 2. The values are of the relaxed structure.", "One of the face's O has moved by 2.7 Å under the layer, and the values include that change of the face."]}}, {"molecules_per_nm²": 1.9, "area_per_molecule_Å²": 52.8, "molecules_in_the_cell": 1, "k_points": "3×2", "energy_of_the_equation_per_molecule_eV": {"rev-vdW-DF2": -4.81, "r²SCAN+rVV10": -5.45, "optB88-vdW": -5.37, "BEEF-vdW": -4.12}, "energy_per_area_in_rev-vdW-DF2_eV_per_nm²": -9.1, "change_of_work_function_eV": {"rev-vdW-DF2": -0.82, "r²SCAN+rVV10": -0.82, "optB88-vdW": -0.81, "BEEF-vdW": -0.76}, "tilt_of_each_tail_degrees": [62], "thickness_Å": 8.9, "gauche_bonds_within_the_cell's_tails": 0, "each_molecule's_bonds_to_the_face_Å": ["O–Hf 2.14, O–Hf 2.21, O–Hf 2.22, O–Hf 2.29"], "packings_relaxed_with_the_potential": 238, "DFT's_other_packings_above_it_eV_per_molecule": [0.13, 0.14], "notes_on_the_results": {"doubts": ["Protons moved as it relaxed. In each cell the molecules have given 2 to the face, where by the equation they give 1. The values are of the relaxed structure.", "One of the face's O has moved by 1.8 Å under the layer, and the values include that change of the face."]}}], "between_the_densities": {"molecules_per_nm²_with_the_lowest_energy_per_molecule": {"rev-vdW-DF2": 1.9, "r²SCAN+rVV10": 1.9, "optB88-vdW": 1.9, "BEEF-vdW": 1.9}, "one_density_is_within_0.05_eV_of_the_lowest_in_every_method": true, "energy_of_each_added_molecule_eV": {"from 1.90 to 2.53 per nm²": {"rev-vdW-DF2": -3.1, "r²SCAN+rVV10": -3.7, "optB88-vdW": -3.8, "BEEF-vdW": -2.5}, "from 2.53 to 3.79 per nm²": {"rev-vdW-DF2": -3.4, "r²SCAN+rVV10": -3.8, "optB88-vdW": -4.3, "BEEF-vdW": -3.1}}, "note": "An added molecule's energy is a small difference between two layers, which magnifies their errors several times."}, "structure_of_one_layer": {"molecules_per_nm²": 3.79, "cell_Å": [[5.089, 0.0, 0.0], [0.0, 5.184, 0.0], [0.0, 0.0, 48.0]], "atoms_Å": ["O 4.04 3.69 1.00 held", "O 1.29 1.03 1.26 held", "Hf 2.81 4.95 1.89 held", "Hf 0.11 2.40 2.10 held", "O 1.55 3.67 2.67 held", "O 3.63 1.30 3.00 held", "O 3.93 3.96 3.58", "O 0.87 1.60 4.00", "Hf 2.47 2.81 4.47", "Hf 4.75 0.22 4.83", "O 1.24 4.18 5.29", "O 3.18 1.31 5.74", "O 3.60 3.85 6.16", "O 0.44 0.98 6.68", "Hf 2.07 4.96 7.11", "Hf 4.31 2.37 7.47", "O 0.84 3.57 7.95", "O 2.75 1.32 8.37", "O 3.19 3.95 8.80", "O 0.01 1.57 9.30", "Hf 1.65 2.74 9.74", "Hf 3.97 0.15 10.15", "O 0.49 4.17 10.64", "O 2.16 0.97 10.86", "O 4.49 1.32 11.93", "P 3.78 2.57 12.46", "O 3.03 3.41 11.36", "O 4.84 3.55 13.12", "C 2.67 2.14 13.79", "C 3.40 1.37 14.90", "C 2.42 0.90 15.96", "F 1.54 -0.03 15.43", "F 1.65 1.96 16.40", "C 3.14 0.25 17.19", "F 3.72 -0.91 16.73", "F 4.14 1.11 17.57", "C 2.26 -0.06 18.44", "F 1.27 -0.93 18.07", "F 1.70 1.10 18.87", "C 3.06 -0.70 19.65", "F 3.61 -1.87 19.23", "F 4.05 0.17 20.00", "C 2.18 -0.99 20.93", "F 1.61 0.18 21.34", "F 1.20 -1.88 20.59", "C 2.99 -1.58 22.14", "F 3.97 -0.70 22.49", "F 3.57 -2.76 21.74", "C 2.14 -1.87 23.42", "F 1.55 -0.71 23.84", "F 1.16 -2.78 23.12", "C 2.94 -2.44 24.64", "F 3.55 -3.60 24.32", "F 3.87 -1.56 25.06", "F 2.06 -2.67 25.64", "H 5.37 3.95 12.36", "H 1.87 1.53 13.34", "H 2.21 3.06 14.18", "H 4.16 2.01 15.38", "H 3.92 0.48 14.50", "H 1.46 0.23 10.89"]}, "run_times": ["rev-vdW-DF2 relaxation of a molecule in VASP, with the learned potential PET-MAD-S choosing the steps, 3 runs (37 atoms): 749 to 2,086 s each on 32 vCPUs (AMD EPYC).", "single points of a molecule in VASP, in rev-vdW-DF2, optB88-vdW, BEEF-vdW (37 atoms): 1,159 s on 32 vCPUs (AMD EPYC).", "single points of a molecule in VASP, in r²SCAN+rVV10 (37 atoms): 684 s on 32 vCPUs (AMD EPYC).", "search over packings with the learned potential PET-MAD-S and D3, 22 runs (37 to 85 atoms): 171 to 917 s each on 16 vCPUs (AMD EPYC, Intel Xeon).", "rev-vdW-DF2 relaxation in VASP, with the learned potential PET-MAD-S choosing the steps, 12 runs (61 to 146 atoms): 336 to 3,428 s each on 32 vCPUs (AMD EPYC, Intel Xeon).", "rev-vdW-DF2 relaxation in VASP, with the learned potential PET-MAD-S choosing the steps, 5 runs (24 to 48 atoms): 178 to 2,318 s each on 16 vCPUs (AMD EPYC).", "single points in VASP, in rev-vdW-DF2, optB88-vdW, BEEF-vdW, 4 runs (61 to 146 atoms): 425 to 3,824 s each on 32 vCPUs (AMD EPYC, Intel Xeon).", "single points in VASP, in r²SCAN+rVV10, 6 runs (24 to 146 atoms): 299 to 2,771 s each on 32 vCPUs (AMD EPYC, Intel Xeon).", "single points in VASP, in rev-vdW-DF2, with spin, 3 runs (61 to 146 atoms): 277 to 1,719 s each on 32 vCPUs (AMD EPYC, Intel Xeon).", "single points in VASP, in rev-vdW-DF2, optB88-vdW, BEEF-vdW, 2 runs (24 to 48 atoms): 341 to 829 s each on 16 vCPUs (AMD EPYC).", "search over packings with the learned potential PET-MAD-S and D3, 11 runs (98 to 146 atoms): 724 to 2,432 s each on 32 vCPUs (AMD EPYC, Intel Xeon)."]}